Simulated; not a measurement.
{"material": "P-4m2 InGaSb₂(100) [zincblende (110)] on P2₁2₁2₁ Rb₂S₅(001)", "family": "junctions of semiconductors and insulators", "design": {"substrate": "Rb2S5", "film": "InGaSb2", "fit": 1}, "method": "One abrupt interface between two stoichiometric slabs in vacuum, at 0 K, with the film strained to the substrate. Indices are on the axes of each space group's standard setting. Each crystal was relaxed beforehand in r²SCAN+rVV10 in VASP. The learned potential PET-MAD ranked its faces and endings, and with D3 chose the arrangement, and but for magnetic metals and some other magnets set the film's thinning and inner displacements and each slab's far face, which DFT holds as they are. r²SCAN+rVV10 in our DFT code (PAW, 480 eV, dipole correction) relaxed up to 6 Å on each side of the interface, and the same atoms of each slab alone, for up to three pairs of endings. The values are those of the pair with the highest work of separation less the cost of its two cuts, which is the potential's less what the bare slabs gain in DFT. Band edges are those of the unstrained bulk crystals in HSE06, plus any spin–orbit shift from r²SCAN in VASP, lined up by the atoms' potentials in each slab's middle, and followed to the interface along any field there.", "check_against_measurements": {"summary": "The valence offsets were compared with published measurements on 103 pairs, whatever face was measured, and the conduction offsets on 40, many of them derived from measured gaps. They were 0.91 and 0.93 eV off (root mean square). Half of the valence offsets were within 0.38 eV, but 19 missed by over 1 eV, and the worst by 3.9 eV. Sorted afterwards, those with a face that is said to be made neutral by a partly filled plane, or with a warning of a field, did no better than predicting no change, and those with a gap of over 6 eV were about 1.2 eV off. The work and the dipole are unchecked. About a fifth of the library was added after this comparison: most of its magnets, ordered alloys and semimetals, every crystal of over 24 atoms, and those with Pr, Nd or a noble gas.", "properties": {"valence offset": {"bar": "missed, with a mean error in a change of 0.92 eV, against a bar of 0.35 and 1.76 for predicting no change", "least_change_taken_as_resolved": "0.95 eV"}, "conduction offset": {"bar": "missed, with a mean error in a change of 0.70 eV, against a bar of 0.35 and 1.42 for predicting no change", "least_change_taken_as_resolved": "0.95 eV"}}}, "warnings": ["Under this face, InGaSb₂'s ordered cell has planes with unlike shares of In and Ga, where a random alloy's are alike. So its bare levels and the values belong to this ordering and ending, and needn't be the alloy's.", "Only those faces of Rb₂S₅ that have small cells were tried, so it may have one of lower energy.", "InGaSb₂ is a small ordered cell, which stands for a crystal whose mixed atoms are usually disordered. Its gap and band edges may differ from a random one's by a few tenths of an eV.", "Nothing tests how far the two crystals would react in time, or whether this interface could be grown. Other faces, endings or oxygen contents can give very different values."], "caution": "Some of these results are doubtful; see the notes after them.", "substrate": {"formula": "Rb2S5", "space_group": "P2_12_12_1", "lattice_lengths_A": [6.56, 6.819, 17.492], "face": "(001)", "cells_in_the_ending": 1, "outer_planes_before_relaxing": "S, RbS₂ at 0.7 Å, S at 1.2 Å, RbS at 3.1 Å", "on_the_relaxed_bare_face": "each element's outermost atom lies at a depth of 0.0 Å for S and 0.5 Å for Rb", "hse06_gap_eV": 2.76, "r2scan_rvv10_gap_without_spin_orbit_coupling_eV": 1.99, "spin_orbit_coupling_included": true, "bare_ionisation_energy_eV": 5.16, "bare_electron_affinity_eV": 2.4}, "film": {"formula": "InGaSb2", "space_group": "P-4m2", "lattice_lengths_A": [4.445, 4.445, 6.388], "face": "(100)", "cells_in_the_ending": 1, "outer_planes_before_relaxing": "InSb, GaSb at 2.2 Å", "on_the_relaxed_bare_face": "each element's outermost atom lies at a depth of 0.0 Å for Sb, 0.7 Å for In and 2.3 Å for Ga", "note": "The lattice lengths are the unstrained crystal's, and the bare levels the strained film's.", "hse06_gap_eV": 0.11, "r2scan_rvv10_gap_without_spin_orbit_coupling_eV": 0.06, "spin_orbit_coupling_included": true, "bare_ionisation_energy_eV": 4.53, "bare_electron_affinity_eV": 4.42}, "fit": "3 cells of InGaSb₂(100) on 2 of Rb₂S₅(001), with [001] along [100], in 89.5 Å² and 144 atoms; the film is strained by +2.7% and +2.3% in the plane and −1.5% along its normal", "values": {"valence_offset_eV": 1.93, "conduction_offset_eV": -0.71, "work_of_separation_J_per_m2": 0.28, "shortest_distance_across_A": 2.8, "interface_dipole_eV": 1.31, "alignment": "straddling (type I), with the lower conduction edge in InGaSb₂ and the higher valence edge in InGaSb₂"}, "standard_errors": {"work_of_separation_J_per_m2": 0.01, "valence_offset_eV": 0.25, "conduction_offset_eV": 0.25, "interface_dipole_eV": 0.19, "shortest_distance_across_A": 0.19}, "definitions": {"valence_offset_eV": "The film's valence edge less the substrate's.", "conduction_offset_eV": "The film's conduction edge less the substrate's.", "work_of_separation_J_per_m2": "The energy to part the interface into two relaxed slabs, with the film still strained.", "shortest_distance_across_A": "The shortest distance between an atom of the substrate and one of the film.", "interface_dipole_eV": "How far joining raises the film's levels against the substrate's, from where a common vacuum level puts them.", "standard_errors": "Rough allowances for tied endings, a field in a slab, charge in r²SCAN's bands or a semimetal's gap on the k-mesh. They aren't statistical, and leave out the method's own error."}, "search": ["the learned potential PET-MAD, with D3's dispersion, relaxed 32 placings of 2 pairs of endings, and has a work of separation of 0.28 J/m² for this one", "Rb₂S₅ ends, before relaxing and in one cell of its face, in S, RbS₂ at 0.7 Å, S at 1.2 Å, RbS at 3.1 Å", "InGaSb₂ ends, before relaxing and in one cell of its face, in InSb, GaSb at 2.2 Å", "InGaSb₂'s indices are on its ordered cell's axes, and its (100) is the (110) face of its parent zincblende"], "other_endings": ["in the same DFT with InGaSb₂ ending in GaSb, InSb at 2.2 Å, which ranks 0.02 J/m² behind: valence offset +1.43 eV, conduction offset −1.22 eV, dipole +0.92 eV and work of separation 0.27 J/m², with a bare ionisation energy of 4.65 eV for InGaSb₂ and Ga–S nearest across (its joined cell's furthest atom, of S, moved 1.67 Å; less sure, for a rearranged joined cell)", "another pair of endings ties with the first, in this ranking or in the potential's alone, so its values could have come first"], "bonding": "shortest distance across 2.80 Å (In–S, the film's atom first); contacts within 1.17 times their covalent radii and 0.7 Å of both atoms' shortest: In–S 1.1 per nm² at 2.80 Å, Sb–Rb 3.4 per nm² at 3.48–3.85 Å", "structure": {"cell_A": [[6.56, 0.0, 0.0], [0.0, 13.638, 0.0], [0.0, 0.0, 60.48]], "symbols": "S Rb S S S S Rb Rb S S S S Rb S S Rb S S S S Rb Rb S S S S Rb S S Rb S S S S Rb Rb S S S S Rb S S Rb S S S S Rb Rb S S S S Rb S S Rb S S S S Rb Rb S S S S Rb S S Rb S S S S Rb Rb S S S S Rb S Ga Sb In Sb Ga Sb In Sb Ga Sb In Sb Ga Sb In Sb Ga Sb In Sb Ga Sb In Sb Ga Sb In Sb Ga Sb In Sb Ga Sb In Sb Ga Sb In Sb Ga Sb In Sb Ga Sb In Sb Ga Sb In Sb Ga Sb In Sb Ga Sb In Sb", "substrate_atoms": 84, "positions_from_the_learned_potential_A": [[6.14, 2.66, 6.79], [2.84, 5.05, 7.35], [2.95, 1.65, 7.36], [4.92, 1.19, 7.59], [6.14, 4.34, 8.06], [0.66, 4.0, 9.77], [0.78, 0.57, 9.93], [4.06, 2.84, 10.45], [3.9, 6.25, 10.65], [2.83, 5.95, 12.37], [1.69, 2.27, 12.82], [6.28, 1.7, 12.92], [6.06, 5.13, 13.05], [2.92, 0.79, 13.62], [3.64, 4.2, 15.53], [0.5, 1.72, 16.1], [0.28, 5.11, 16.23], [4.87, 5.68, 16.32], [3.73, 2.54, 16.77], [2.68, 2.86, 18.5], [2.5, 6.27, 18.69], [5.78, 3.96, 19.2], [5.96, 0.55, 19.39], [0.45, 0.87, 21.12], [1.59, 4.55, 21.57], [3.56, 5.11, 21.66], [3.78, 1.69, 21.79], [0.36, 6.03, 22.36], [6.2, 2.62, 24.27], [2.78, 5.1, 24.84], [3.0, 1.7, 24.97], [4.97, 1.14, 25.07], [6.11, 4.28, 25.52], [0.66, 4.0, 27.23], [0.78, 0.54, 27.36], [4.1, 2.89, 27.94], [4.04, 6.33, 28.38], [2.97, 6.11, 30.15], [1.69, 2.3, 30.19], [6.34, 1.64, 30.31], [6.28, 5.04, 30.66], [2.99, 0.98, 31.17], [6.14, 9.48, 6.79], [2.84, 11.87, 7.35], [2.95, 8.46, 7.36], [4.92, 8.01, 7.59], [6.14, 11.16, 8.06], [0.66, 10.82, 9.77], [0.78, 7.39, 9.93], [4.06, 9.66, 10.45], [3.9, 13.07, 10.65], [2.83, 12.77, 12.37], [1.69, 9.09, 12.82], [6.28, 8.52, 12.92], [6.06, 11.95, 13.05], [2.92, 7.61, 13.62], [3.64, 11.02, 15.53], [0.5, 8.54, 16.1], [0.28, 11.93, 16.23], [4.87, 12.5, 16.32], [3.73, 9.36, 16.77], [2.68, 9.68, 18.5], [2.5, 13.09, 18.69], [5.78, 10.78, 19.2], [5.96, 7.37, 19.39], [0.45, 7.69, 21.12], [1.59, 11.37, 21.57], [3.56, 11.93, 21.66], [3.78, 8.51, 21.79], [0.36, 12.85, 22.36], [6.2, 9.44, 24.27], [2.78, 11.92, 24.84], [3.0, 8.52, 24.97], [4.97, 7.96, 25.07], [6.11, 11.1, 25.52], [0.57, 10.74, 27.28], [0.85, 7.37, 27.44], [3.92, 9.72, 27.92], [3.8, 13.11, 28.29], [2.85, 12.83, 30.09], [3.18, 9.28, 31.43], [1.58, 9.17, 30.23], [6.07, 11.87, 30.32], [3.85, 7.05, 31.66], [5.19, 12.02, 52.86], [4.01, 9.75, 53.69], [2.4, 9.75, 51.33], [0.68, 12.03, 51.19], [5.62, 12.03, 49.05], [4.12, 9.75, 49.05], [2.33, 9.75, 46.86], [0.61, 12.03, 46.86], [5.62, 12.03, 44.67], [4.12, 9.75, 44.67], [2.33, 9.75, 42.48], [0.61, 12.03, 42.48], [5.62, 12.03, 40.29], [4.12, 9.75, 40.29], [2.35, 9.78, 38.07], [0.61, 12.05, 38.11], [5.68, 12.03, 35.87], [4.15, 9.77, 35.89], [2.11, 9.66, 33.92], [0.53, 11.98, 33.64], [5.19, 2.93, 52.86], [4.01, 0.66, 53.69], [2.4, 0.66, 51.33], [0.68, 2.93, 51.19], [5.62, 2.93, 49.05], [4.12, 0.66, 49.05], [2.33, 0.66, 46.86], [0.61, 2.93, 46.86], [5.62, 2.93, 44.67], [4.12, 0.66, 44.67], [2.33, 0.66, 42.48], [0.61, 2.93, 42.48], [5.62, 2.93, 40.29], [4.12, 0.66, 40.29], [2.38, 0.66, 38.04], [0.62, 2.91, 38.13], [5.69, 2.93, 35.9], [4.16, 0.67, 35.82], [1.99, 0.7, 33.98], [0.48, 3.03, 33.63], [5.19, 7.48, 52.86], [4.01, 5.2, 53.69], [2.4, 5.21, 51.33], [0.68, 7.48, 51.19], [5.62, 7.48, 49.05], [4.12, 5.21, 49.05], [2.33, 5.21, 46.86], [0.61, 7.48, 46.86], [5.62, 7.48, 44.67], [4.12, 5.21, 44.67], [2.33, 5.21, 42.48], [0.61, 7.48, 42.48], [5.62, 7.48, 40.29], [4.12, 5.21, 40.29], [2.32, 5.21, 38.11], [0.63, 7.5, 38.14], [5.68, 7.53, 35.93], [4.22, 5.23, 36.0], [1.97, 5.28, 34.37], [0.4, 7.46, 33.64]], "relaxed_positions_A": [[6.14, 2.66, 6.79], [2.84, 5.05, 7.35], [2.95, 1.65, 7.36], [4.92, 1.19, 7.59], [6.14, 4.34, 8.06], [0.66, 4.0, 9.77], [0.78, 0.57, 9.93], [4.06, 2.84, 10.45], [3.9, 6.25, 10.65], [2.83, 5.95, 12.37], [1.69, 2.27, 12.82], [6.28, 1.7, 12.92], [6.06, 5.13, 13.05], [2.92, 0.79, 13.62], [3.64, 4.2, 15.53], [0.5, 1.72, 16.1], [0.28, 5.11, 16.23], [4.87, 5.68, 16.32], [3.73, 2.54, 16.77], [2.68, 2.86, 18.5], [2.5, 6.27, 18.69], [5.78, 3.96, 19.2], [5.96, 0.55, 19.39], [0.45, 0.87, 21.12], [1.59, 4.55, 21.57], [3.56, 5.11, 21.66], [3.78, 1.69, 21.79], [0.36, 6.03, 22.36], [6.2, 2.62, 24.27], [2.78, 5.1, 24.84], [3.0, 1.7, 24.97], [4.97, 1.14, 25.07], [6.11, 4.28, 25.52], [0.65, 3.97, 27.23], [0.77, 0.52, 27.39], [4.09, 2.89, 27.97], [4.08, 6.33, 28.31], [2.95, 6.16, 30.03], [1.61, 2.31, 30.13], [6.26, 1.64, 30.27], [6.28, 5.05, 30.71], [2.95, 1.04, 31.11], [6.14, 9.48, 6.79], [2.84, 11.87, 7.35], [2.95, 8.46, 7.36], [4.92, 8.01, 7.59], [6.14, 11.16, 8.06], [0.66, 10.82, 9.77], [0.78, 7.39, 9.93], [4.06, 9.66, 10.45], [3.9, 13.07, 10.65], [2.83, 12.77, 12.37], [1.69, 9.09, 12.82], [6.28, 8.52, 12.92], [6.06, 11.95, 13.05], [2.92, 7.61, 13.62], [3.64, 11.02, 15.53], [0.5, 8.54, 16.1], [0.28, 11.93, 16.23], [4.87, 12.5, 16.32], [3.73, 9.36, 16.77], [2.68, 9.68, 18.5], [2.5, 13.09, 18.69], [5.78, 10.78, 19.2], [5.96, 7.37, 19.39], [0.45, 7.69, 21.12], [1.59, 11.37, 21.57], [3.56, 11.93, 21.66], [3.78, 8.51, 21.79], [0.36, 12.85, 22.36], [6.2, 9.44, 24.27], [2.78, 11.92, 24.84], [3.0, 8.52, 24.97], [4.97, 7.96, 25.07], [6.11, 11.1, 25.52], [0.54, 10.7, 27.28], [0.85, 7.36, 27.46], [3.89, 9.72, 27.95], [3.78, 13.1, 28.23], [2.84, 12.87, 30.05], [3.13, 9.32, 31.36], [1.51, 9.21, 30.19], [6.03, 11.88, 30.33], [3.77, 7.07, 31.58], [5.22, 12.03, 52.86], [4.04, 9.75, 53.69], [2.43, 9.76, 51.33], [0.71, 12.03, 51.19], [5.65, 12.03, 49.05], [4.15, 9.76, 49.05], [2.36, 9.76, 46.86], [0.65, 12.03, 46.86], [5.65, 12.03, 44.67], [4.15, 9.76, 44.67], [2.36, 9.76, 42.48], [0.65, 12.03, 42.48], [5.65, 12.03, 40.29], [4.15, 9.76, 40.29], [2.38, 9.78, 38.08], [0.65, 12.04, 38.11], [5.71, 12.01, 35.89], [4.17, 9.76, 35.86], [2.11, 9.68, 33.94], [0.54, 11.99, 33.64], [5.22, 2.94, 52.86], [4.04, 0.66, 53.69], [2.43, 0.67, 51.33], [0.71, 2.94, 51.19], [5.65, 2.94, 49.05], [4.15, 0.67, 49.05], [2.36, 0.67, 46.86], [0.65, 2.94, 46.86], [5.65, 2.94, 44.67], [4.15, 0.67, 44.67], [2.36, 0.67, 42.48], [0.65, 2.94, 42.48], [5.65, 2.94, 40.29], [4.15, 0.67, 40.29], [2.4, 0.65, 38.06], [0.67, 2.92, 38.14], [5.71, 2.93, 35.94], [4.2, 0.66, 35.83], [2.02, 0.69, 34.04], [0.48, 3.0, 33.66], [5.22, 7.48, 52.86], [4.04, 5.21, 53.69], [2.43, 5.22, 51.33], [0.71, 7.49, 51.19], [5.65, 7.49, 49.05], [4.15, 5.21, 49.05], [2.36, 5.21, 46.86], [0.65, 7.49, 46.86], [5.65, 7.49, 44.67], [4.15, 5.21, 44.67], [2.36, 5.21, 42.48], [0.65, 7.49, 42.48], [5.65, 7.49, 40.29], [4.15, 5.21, 40.29], [2.36, 5.21, 38.1], [0.67, 7.5, 38.14], [5.7, 7.53, 35.94], [4.24, 5.23, 35.95], [1.99, 5.26, 34.35], [0.42, 7.46, 33.64]], "largest_force_eV_per_A": 0.066}, "notes_on_the_results": {"warnings": ["r²SCAN inverts InGaSb₂'s bands, at least with spin–orbit coupling, so its shifts are those of its p and s levels at Γ, which were told apart once beforehand. Its edges are less sure for that.", "The joined cell has rearranged, moving an atom of S in Rb₂S₅ by 1.9 Å, and another search could end elsewhere."]}, "run_times": ["structure search with the learned potential PET-MAD and D3 (144 atoms): 197 s on 16 vCPUs (AMD EPYC).", "r²SCAN+rVV10 potentials and edges of a bulk crystal in our DFT code, 2 runs (4 to 28 atoms): 4 to 16 s each on 16 vCPUs (AMD EPYC).", "HSE06 band edges of a bulk crystal in our DFT code (28 atoms): 35 s on 60 vCPUs (Intel Xeon).", "HSE06 band edges of a bulk crystal in our DFT code (4 atoms): 6 s on 16 vCPUs (AMD EPYC).", "r²SCAN+rVV10 relaxation of a slab in our DFT code, 5 runs (60 to 144 atoms): 65 to 958 s each on 16 vCPUs (Intel Xeon).", "r²SCAN+rVV10 single point of a slab in our DFT code, 5 runs (60 to 144 atoms): 39 to 379 s each on 16 vCPUs (AMD EPYC, Intel Xeon)."]}